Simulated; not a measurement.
{"formula": "Rb3NbPoSe3", "space_group": "R3m", "property": "band gap", "method": {"name": "HSE06, without phonons or spin–orbit coupling, but for the values that name the coupling", "program": "dft", "known_error": "We have no test against measurement on compounds of Po or At, and in our tests on 56 of Tl, Pb or Bi, HSE06 without spin–orbit coupling missed the measured gap by 0.5 eV on average, and was usually too wide."}, "notes": ["The change that spin–orbit coupling makes to the gap is from HSE06 made self-consistent with it.", "In our tests on 16 gaps under 4 eV, HSE06 with the coupling was 0.2 eV narrower than measured on average, and it can be 1 eV narrower in an ionic crystal.", "Coordinates of k are in the reciprocal axes of the conventional cell.", "The remaining notes are on the crystal's structure and ground state.", "Nearly all the compounds of Po from which the hull is built are copies of like elements' compounds, so a missing competing phase is likelier than usual."], "values": {"band_gap_eV": 2.44, "gap_type": "direct", "valence_top_at": "zone-boundary point k = (0, 1, 0.5)", "conduction_bottom_at": "zone-boundary point k = (0, 1, 0.5)", "least_direct_gap_eV": 2.44, "band_gap_with_spin_orbit_eV": 1.99, "least_direct_gap_with_spin_orbit_eV": 1.99}, "structure": {"cell": {"a": 11.22, "c": 8.206}, "sites": [["Rb", "9b", 0.1476, 0.8524, 0], ["Nb", "3a", 0, 0, 0.623], ["Po", "3a", 0, 0, 0.286], ["Se", "9b", 0.2175, 0.7825, 0.3895]], "relaxed_in": "r²SCAN+rVV10", "starting_structure": "a guess, made by putting other elements into another crystal's structure, with its cell estimated from like compounds, by learned potentials and a fit to DFT's volumes"}, "ground_state": {"method": "r²SCAN+rVV10", "program": "dft", "energy_above_hull_meV_per_atom": 52, "band_gap_eV": 1.96, "band_gap_with_spin_orbit_eV": 1.56, "magnetic_order": "none"}, "run_times": {"this_property": ["HSE06 single point with band energies, 2 runs (8 atoms): 30 s (3×3×3 k-mesh, bands at 1 k-point) and 53 s (28 k-points, bands at 2 k-points) on 16 vCPUs (Intel Xeon).", "HSE06+SOC single point with band energies (8 atoms, 3×3×3 k-mesh, bands at 1 k-point): 4.7 min on 16 vCPUs (Intel Xeon).", "Together these used 98 vCPU-minutes."]}}